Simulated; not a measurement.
{"material": "Cmcm ScGe(010) on Pmc2₁ AlInN₂(010) [wurtzite (10-10)]", "family": "metals on semiconductors and insulators", "design": {"substrate": "AlInN2", "film": "ScGe", "fit": 1}, "method": "One abrupt interface between two stoichiometric slabs in vacuum, at 0 K, with the film strained to the substrate. Indices are on the axes of each space group's standard setting. Each crystal was relaxed beforehand in r²SCAN+rVV10 in VASP. The learned potential PET-MAD ranked its faces and endings, and with D3 chose the arrangement, and but for magnetic metals and some other magnets set the film's thinning and inner displacements and each slab's far face, which DFT holds as they are. r²SCAN+rVV10 in our DFT code (PAW, 480 eV, dipole correction) relaxed up to 6 Å on each side of the interface, and the same atoms of each slab alone, for up to three pairs of endings. The values are those of the pair with the highest work of separation less the cost of its two cuts, which is the potential's less what the bare slabs gain in DFT. Band edges are those of the unstrained bulk crystals in HSE06, plus any spin–orbit shift from r²SCAN in VASP, lined up by the atoms' potentials in each slab's middle, and followed to the interface along any field there.", "check_against_measurements": {"summary": "The barriers were compared with published measurements on 249 pairs, whatever face was measured and with a pair's two barriers related by its measured gap, and were 0.45 eV off for electrons and 0.53 for holes (root mean square), with the largest misses on wide gaps. Their differences between two substrates under one metal beat predicting none, though for electrons only narrowly without the gaps of over 5 eV, but those between two metals on one substrate didn't: they were 0.44 eV off against 0.38, though 70% of those measured at 0.2 eV or more had the right sign. The works were compared with those of 62 pairs, mostly from liquid drops on ceramics or glass and then raised by 28% (the median by which the solid metals' calculated surface energies exceed their liquids' measured surface tensions), and were 0.76 J/m² too high on average, most of all on nitrides, SiC and diamond, and their differences were worse than predicting none (1.04 against 0.54 J/m²). The dipole is unchecked. Where two metals' barriers were calculated to differ by 0.65 eV or more, the measured difference was typically a third of that, so a ranking of metals is the calculation's, and may not hold in real contacts. The 25 electron barriers that were calculated at 0.6 eV or less, with 1.5 eV or more for holes, were 0.5 eV too low on average. About a fifth of the library was added after this comparison: most of its magnets, ordered alloys and semimetals, every crystal of over 24 atoms, and those with Pr, Nd or a noble gas. Eleven electron barriers with those metals, seven of them Cr's, were then 0.77 eV off, or 0.43 without Cr on BN, which was 2.2 eV too low. Three more were stopped unfinished.", "properties": {"electron barrier": {"bar": "missed, with an error in a change of substrate of 0.63 eV, against a bar of 0.40 and 1.31 for predicting no change", "least_change_taken_as_resolved": "0.65 eV"}, "hole barrier": {"bar": "missed, with an error in a change of substrate of 0.80 eV, against a bar of 0.40 and 1.71 for predicting no change", "least_change_taken_as_resolved": "0.8 eV"}}, "failed": {"a barrier's change between two metals on one substrate": "an error of 0.44 eV, against a bar of 0.40 and 0.38 for predicting no change", "work of separation": "an error in a change of 1.04 J/m², against a bar of 0.45 and 0.54 for predicting no change"}}, "known_limit": "Against measurements of liquid metals on crystals with a gap, this method's works of separation did worse than predicting no change. They are those of ideal, clean faces, and can be many times the measured ones, above all on diamond, SiC and nitrides.", "warnings": ["Under this face, AlInN₂'s ordered cell has planes with unlike shares of In and Al, where a random alloy's are alike. So its bare levels and the values belong to this ordering and ending, and needn't be the alloy's.", "AlInN₂ is a small ordered cell, which stands for a crystal whose mixed atoms are usually disordered. Its gap and band edges may differ from a random one's by a few tenths of an eV.", "Nothing tests how far the two crystals would react in time, or whether this interface could be grown. Other faces, endings or oxygen contents can give very different values."], "caution": "Some of these results are doubtful; see the notes after them.", "substrate": {"formula": "AlInN2", "space_group": "Pmc2_1", "lattice_lengths_A": [3.288, 5.762, 5.368], "face": "(010)", "cells_in_the_ending": 1, "outer_planes_before_relaxing": "InN, AlN at 1.0 Å, AlN at 2.7 Å", "on_the_relaxed_bare_face": "each element's outermost atom lies at a depth of 0.0 Å for N, 0.1 Å for In and 0.8 Å for Al", "hse06_gap_eV": 2.51, "r2scan_rvv10_gap_without_spin_orbit_coupling_eV": 1.75, "spin_orbit_coupling_included": true, "bare_ionisation_energy_eV": 6.04, "bare_electron_affinity_eV": 3.53}, "film": {"formula": "ScGe", "space_group": "Cmcm", "lattice_lengths_A": [4.009, 10.064, 3.758], "face": "(010)", "cells_in_the_ending": 1, "outer_planes_before_relaxing": "Sc, Ge at 0.5 Å, Ge at 2.3 Å, Sc at 2.7 Å", "on_the_relaxed_bare_face": "each element's outermost atom lies at a depth of 0.0 Å for Sc and 0.3 Å for Ge", "note": "The lattice lengths are the unstrained crystal's, and the bare levels the strained film's.", "bare_work_function_eV": 2.79}, "fit": "6 cells of ScGe(010) on 5 of AlInN₂(010), with [201] along [201], in 88.3 Å² and 232 atoms; the film is strained by +2.3% and −4.5% in the plane and +0.7% along its normal", "values": {"electron_barrier_eV": 0.52, "hole_barrier_eV": 2.0, "work_of_separation_J_per_m2": 2.07, "shortest_distance_across_A": 1.95, "interface_dipole_eV": -1.26}, "standard_errors": {}, "definitions": {"electron_barrier_eV": "The substrate's conduction edge less the Fermi level.", "hole_barrier_eV": "The Fermi level less the substrate's valence edge.", "work_of_separation_J_per_m2": "The energy to part the interface into two relaxed slabs, with the film still strained.", "shortest_distance_across_A": "The shortest distance between an atom of the substrate and one of the film.", "interface_dipole_eV": "How far joining raises the film's levels against the substrate's, from where a common vacuum level puts them."}, "search": ["the learned potential PET-MAD, with D3's dispersion, relaxed 32 placings, and has a work of separation of 2.26 J/m² for this one", "AlInN₂ ends, before relaxing and in one cell of its face, in InN, AlN at 1.0 Å, AlN at 2.7 Å", "ScGe ends, before relaxing and in one cell of its face, in Sc, Ge at 0.5 Å, Ge at 2.3 Å, Sc at 2.7 Å", "AlInN₂'s indices are on its ordered cell's axes, and its (010) is the (10-10) face of its parent wurtzite"], "other_endings": [], "bonding": "shortest distance across 1.95 Å (Ge–N, the film's atom first); contacts within 1.17 times their covalent radii and 0.7 Å of both atoms' shortest: Ge–N 1.1 per nm² at 1.95 Å, Sc–N 4.5 per nm² at 2.05–2.13 Å, Ge–In 2.3 per nm² at 2.86–2.89 Å, Sc–In 4.5 per nm² at 2.90–3.56 Å", "structure": {"cell_A": [[-6.576, 5.368, 0.0], [-3.288, -10.736, 0.0], [0.0, 0.0, 50.4]], "symbols": "In N Al N N Al N In In N Al N N Al N In In N Al N N Al N In In N Al N N Al N In In N Al N N Al N In In N Al N N Al N In In N Al N N Al N In In N Al N N Al N In In N Al N N Al N In In N Al N N Al N In In N Al N N Al N In In N Al N N Al N In In N Al N N Al N In In N Al N N Al N In In N Al N N Al N In In N Al N N Al N In In N Al N N Al N In In N Al N N Al N In In N Al N N Al N In In N Al N N Al N In Sc Ge Ge Sc Sc Ge Ge Sc Sc Ge Ge Sc Sc Ge Ge Sc Sc Ge Ge Sc Sc Ge Ge Sc Sc Ge Ge Sc Sc Ge Ge Sc Sc Ge Ge Sc Sc Ge Ge Sc Sc Ge Ge Sc Sc Ge Ge Sc Sc Ge Ge Sc Sc Ge Ge Sc Sc Ge Ge Sc Sc Ge Ge Sc Sc Ge Ge Sc Sc Ge Ge Sc", "substrate_atoms": 160, "positions_from_the_learned_potential_A": [[-6.58, -0.2, 7.27], [-6.58, -2.23, 7.11], [-4.93, -2.71, 7.9], [-4.93, -4.59, 8.14], [-4.93, -1.89, 9.66], [-4.93, -0.02, 9.88], [-6.58, -4.86, 10.69], [-6.58, -2.67, 10.76], [-6.58, -0.0, 12.79], [-6.58, -2.19, 12.87], [-4.93, -2.7, 13.73], [-4.93, -4.57, 13.88], [-4.93, -1.89, 15.43], [-4.93, -0.01, 15.58], [-6.58, -4.87, 16.44], [-6.58, -2.69, 16.52], [-6.58, -0.0, 18.55], [-6.58, -2.19, 18.63], [-4.93, -2.7, 19.49], [-4.93, -4.57, 19.64], [-4.93, -1.89, 21.19], [-4.93, -0.01, 21.34], [-6.58, -4.87, 22.2], [-6.58, -2.69, 22.28], [-6.58, -0.01, 24.29], [-6.57, -2.19, 24.38], [-4.92, -2.71, 25.22], [-4.92, -4.59, 25.4], [-4.92, -1.9, 26.92], [-4.93, -0.02, 27.03], [-6.51, -4.9, 28.04], [-6.55, -2.63, 28.09], [-6.58, 5.17, 7.27], [-6.58, 3.13, 7.11], [-4.93, 2.66, 7.9], [-4.93, 0.78, 8.14], [-4.93, 3.48, 9.66], [-8.22, -5.39, 9.88], [-6.58, 0.51, 10.69], [-6.58, 2.69, 10.76], [-6.58, 5.36, 12.79], [-6.58, 3.18, 12.87], [-4.93, 2.67, 13.73], [-4.93, 0.8, 13.88], [-4.93, 3.48, 15.43], [-8.22, -5.38, 15.58], [-6.58, 0.5, 16.44], [-6.58, 2.68, 16.52], [-6.58, 5.36, 18.55], [-6.58, 3.18, 18.63], [-4.93, 2.67, 19.49], [-4.93, 0.8, 19.64], [-4.93, 3.48, 21.19], [-8.22, -5.38, 21.34], [-6.58, 0.5, 22.2], [-6.58, 2.68, 22.28], [-9.86, -5.36, 24.31], [-6.57, 3.2, 24.38], [-4.93, 2.68, 25.22], [-4.91, 0.8, 25.36], [-4.93, 3.5, 26.92], [-8.21, -5.36, 27.16], [-6.58, 0.56, 27.79], [-6.61, 2.78, 28.07], [-3.29, -0.2, 7.27], [-3.29, -2.23, 7.11], [-1.64, -2.71, 7.9], [-1.65, -4.59, 8.14], [-1.65, -1.89, 9.66], [-1.64, -0.02, 9.88], [-3.29, -4.86, 10.69], [-3.29, -2.67, 10.76], [-3.29, -0.0, 12.79], [-3.29, -2.19, 12.87], [-1.64, -2.7, 13.73], [-1.64, -4.57, 13.88], [-1.64, -1.89, 15.43], [-1.64, -0.01, 15.58], [-3.29, -4.87, 16.44], [-3.29, -2.69, 16.52], [-3.29, -0.0, 18.55], [-3.29, -2.19, 18.63], [-1.64, -2.7, 19.49], [-1.64, -4.57, 19.64], [-1.64, -1.89, 21.19], [-1.64, -0.01, 21.34], [-3.29, -4.87, 22.2], [-3.29, -2.69, 22.28], [-3.27, -0.01, 24.28], [-3.29, -2.18, 24.37], [-1.64, -2.69, 25.21], [-1.67, -4.57, 25.35], [-1.65, -1.86, 26.9], [-1.66, 0.0, 27.09], [-3.25, -4.84, 28.08], [-3.27, -2.57, 28.1], [-6.58, -5.57, 7.27], [-6.58, -7.6, 7.11], [-4.93, -8.08, 7.9], [-1.65, 0.78, 8.14], [-4.93, -7.26, 9.66], [-4.93, -5.39, 9.88], [-3.29, 0.51, 10.69], [-6.58, -8.04, 10.76], [-6.58, -5.37, 12.79], [-6.58, -7.55, 12.87], [-4.93, -8.06, 13.73], [-1.64, 0.8, 13.88], [-4.93, -7.26, 15.43], [-4.93, -5.38, 15.58], [-3.29, 0.5, 16.44], [-3.29, 2.68, 16.52], [-6.58, -5.37, 18.55], [-6.58, -7.55, 18.63], [-4.93, -8.06, 19.49], [-1.64, 0.8, 19.64], [-4.93, -7.26, 21.19], [-4.93, -5.38, 21.34], [-3.29, 0.5, 22.2], [-3.29, 2.68, 22.28], [-6.58, -5.37, 24.31], [-6.57, -7.54, 24.39], [-4.93, -8.06, 25.26], [-1.65, 0.8, 25.41], [-4.94, -7.26, 27.0], [-4.89, -5.36, 27.1], [-3.32, 0.41, 28.07], [-3.34, 2.64, 28.08], [-3.29, -5.57, 7.27], [-3.29, -7.6, 7.11], [-8.22, -2.71, 7.9], [-8.22, -4.59, 8.14], [-8.22, -1.89, 9.66], [-8.22, -0.02, 9.88], [-3.29, -10.23, 10.69], [-3.29, -8.04, 10.76], [-3.29, -5.37, 12.79], [-3.29, -7.55, 12.87], [-8.22, -2.7, 13.73], [-8.22, -4.57, 13.88], [-8.22, -1.89, 15.43], [-8.22, -0.01, 15.58], [-3.29, -10.24, 16.44], [-3.29, -8.06, 16.52], [-3.29, -5.37, 18.55], [-3.29, -7.55, 18.63], [-8.22, -2.7, 19.49], [-8.22, -4.57, 19.64], [-8.22, -1.89, 21.19], [-8.22, -0.01, 21.34], [-3.29, -10.24, 22.2], [-3.29, -8.06, 22.28], [-3.3, -5.39, 24.27], [-3.29, -7.56, 24.39], [-8.21, -2.71, 25.22], [-8.22, -4.58, 25.44], [-8.2, -1.86, 26.89], [-1.66, -5.35, 27.05], [-3.33, -10.19, 28.04], [-3.22, -7.94, 28.07], [-2.44, 0.29, 43.29], [-4.91, -7.76, 43.01], [-3.26, 2.08, 41.12], [-5.73, -5.97, 40.63], [-3.26, 2.08, 38.38], [-4.08, -9.55, 37.88], [-7.37, -6.86, 36.08], [-4.9, -7.76, 35.58], [-2.49, 0.36, 33.2], [-4.91, -7.74, 33.01], [-6.11, -8.38, 30.88], [-5.98, -5.49, 29.96], [-4.09, -5.08, 43.29], [-3.27, -2.39, 43.01], [-4.91, -3.29, 41.12], [-4.09, -0.61, 40.63], [-4.91, -3.29, 38.38], [-2.44, -4.18, 37.88], [-5.73, -1.5, 36.08], [-3.26, -2.39, 35.58], [-4.03, -5.13, 33.21], [-3.25, -2.37, 32.74], [-4.97, -3.09, 31.02], [-3.84, -0.18, 30.07], [-5.73, -1.5, 43.29], [-4.91, 1.19, 43.01], [-6.55, 0.29, 41.12], [-5.73, 2.97, 40.63], [-6.55, 0.29, 38.38], [-4.08, -0.6, 37.88], [-7.37, 2.08, 36.08], [-4.9, 1.19, 35.58], [-5.69, -1.42, 33.31], [-4.97, 1.16, 32.82], [-6.56, 0.08, 29.65], [-5.51, 2.87, 30.77], [-7.37, 2.08, 43.29], [-6.55, 4.77, 43.01], [-1.62, -1.5, 41.12], [-4.09, -9.55, 40.63], [-1.62, -1.5, 38.38], [-5.73, 2.98, 37.88], [-2.44, 0.29, 36.08], [-6.55, 4.77, 35.58], [-7.4, 2.0, 33.25], [-6.61, 4.72, 32.83], [-1.6, -1.85, 30.73], [-3.87, -10.06, 30.02], [-7.37, -6.87, 43.29], [-6.55, -4.18, 43.01], [-8.2, -5.08, 41.12], [-7.37, -2.4, 40.63], [-8.19, -5.08, 38.38], [-5.73, -5.97, 37.88], [-9.02, -3.29, 36.08], [-6.55, -4.18, 35.58], [-7.36, -6.92, 33.34], [-6.51, -4.15, 32.86], [-8.19, -5.08, 31.29], [-7.6, -2.26, 30.78], [-9.02, -3.29, 43.29], [-8.2, -0.6, 43.01], [-3.26, -6.87, 41.12], [-2.44, -4.18, 40.63], [-3.26, -6.87, 38.38], [-7.37, -2.39, 37.88], [-4.08, -5.08, 36.08], [-8.19, -0.6, 35.58], [-9.05, -3.26, 33.33], [-8.13, -0.59, 32.84], [-3.74, -7.15, 30.81], [-2.68, -4.6, 30.11]], "relaxed_positions_A": [[-6.58, -0.2, 7.27], [-6.58, -2.23, 7.11], [-4.93, -2.71, 7.9], [-4.93, -4.59, 8.14], [-4.93, -1.89, 9.66], [-4.93, -0.02, 9.88], [-6.58, -4.86, 10.69], [-6.58, -2.67, 10.76], [-6.58, -0.0, 12.79], [-6.58, -2.19, 12.87], [-4.93, -2.7, 13.73], [-4.93, -4.57, 13.88], [-4.93, -1.89, 15.43], [-4.93, -0.01, 15.58], [-6.58, -4.87, 16.44], [-6.58, -2.69, 16.52], [-6.58, -0.0, 18.55], [-6.58, -2.19, 18.63], [-4.93, -2.7, 19.49], [-4.93, -4.57, 19.64], [-4.93, -1.89, 21.19], [-4.93, -0.01, 21.34], [-6.58, -4.87, 22.2], [-6.58, -2.69, 22.28], [-6.58, -0.01, 24.31], [-6.57, -2.19, 24.38], [-4.93, -2.71, 25.24], [-4.92, -4.59, 25.41], [-4.95, -1.9, 26.92], [-4.94, -0.02, 27.03], [-6.51, -4.93, 28.05], [-6.56, -2.63, 28.14], [-6.58, 5.17, 7.27], [-6.58, 3.13, 7.11], [-4.93, 2.66, 7.9], [-4.93, 0.78, 8.14], [-4.93, 3.48, 9.66], [-8.22, -5.39, 9.88], [-6.58, 0.51, 10.69], [-6.58, 2.69, 10.76], [-6.58, 5.36, 12.79], [-6.58, 3.18, 12.87], [-4.93, 2.67, 13.73], [-4.93, 0.8, 13.88], [-4.93, 3.48, 15.43], [-8.22, -5.38, 15.58], [-6.58, 0.5, 16.44], [-6.58, 2.68, 16.52], [-6.58, 5.36, 18.55], [-6.58, 3.18, 18.63], [-4.93, 2.67, 19.49], [-4.93, 0.8, 19.64], [-4.93, 3.48, 21.19], [-8.22, -5.38, 21.34], [-6.58, 0.5, 22.2], [-6.58, 2.68, 22.28], [-9.86, -5.36, 24.33], [-6.57, 3.19, 24.38], [-4.93, 2.68, 25.24], [-4.9, 0.8, 25.36], [-4.93, 3.5, 26.93], [-8.21, -5.36, 27.19], [-6.59, 0.55, 27.75], [-6.6, 2.76, 28.1], [-3.29, -0.2, 7.27], [-3.29, -2.23, 7.11], [-1.64, -2.71, 7.9], [-1.65, -4.59, 8.14], [-1.65, -1.89, 9.66], [-1.64, -0.02, 9.88], [-3.29, -4.86, 10.69], [-3.29, -2.67, 10.76], [-3.29, -0.0, 12.79], [-3.29, -2.19, 12.87], [-1.64, -2.7, 13.73], [-1.64, -4.57, 13.88], [-1.64, -1.89, 15.43], [-1.64, -0.01, 15.58], [-3.29, -4.87, 16.44], [-3.29, -2.69, 16.52], [-3.29, -0.0, 18.55], [-3.29, -2.19, 18.63], [-1.64, -2.7, 19.49], [-1.64, -4.57, 19.64], [-1.64, -1.89, 21.19], [-1.64, -0.01, 21.34], [-3.29, -4.87, 22.2], [-3.29, -2.69, 22.28], [-3.27, -0.01, 24.29], [-3.29, -2.18, 24.38], [-1.65, -2.69, 25.23], [-1.67, -4.57, 25.35], [-1.64, -1.87, 26.91], [-1.66, -0.01, 27.12], [-3.25, -4.83, 28.09], [-3.29, -2.56, 28.08], [-6.58, -5.57, 7.27], [-6.58, -7.6, 7.11], [-4.93, -8.08, 7.9], [-1.65, 0.78, 8.14], [-4.93, -7.26, 9.66], [-4.93, -5.39, 9.88], [-3.29, 0.51, 10.69], [-6.58, -8.04, 10.76], [-6.58, -5.37, 12.79], [-6.58, -7.55, 12.87], [-4.93, -8.06, 13.73], [-1.64, 0.8, 13.88], [-4.93, -7.26, 15.43], [-4.93, -5.38, 15.58], [-3.29, 0.5, 16.44], [-3.29, 2.68, 16.52], [-6.58, -5.37, 18.55], [-6.58, -7.55, 18.63], [-4.93, -8.06, 19.49], [-1.64, 0.8, 19.64], [-4.93, -7.26, 21.19], [-4.93, -5.38, 21.34], [-3.29, 0.5, 22.2], [-3.29, 2.68, 22.28], [-6.59, -5.37, 24.33], [-6.57, -7.54, 24.39], [-4.93, -8.06, 25.27], [-1.65, 0.8, 25.43], [-4.94, -7.27, 27.0], [-4.89, -5.37, 27.11], [-3.33, 0.39, 28.08], [-3.35, 2.64, 28.09], [-3.29, -5.57, 7.27], [-3.29, -7.6, 7.11], [-8.22, -2.71, 7.9], [-8.22, -4.59, 8.14], [-8.22, -1.89, 9.66], [-8.22, -0.02, 9.88], [-3.29, -10.23, 10.69], [-3.29, -8.04, 10.76], [-3.29, -5.37, 12.79], [-3.29, -7.55, 12.87], [-8.22, -2.7, 13.73], [-8.22, -4.57, 13.88], [-8.22, -1.89, 15.43], [-8.22, -0.01, 15.58], [-3.29, -10.24, 16.44], [-3.29, -8.06, 16.52], [-3.29, -5.37, 18.55], [-3.29, -7.55, 18.63], [-8.22, -2.7, 19.49], [-8.22, -4.57, 19.64], [-8.22, -1.89, 21.19], [-8.22, -0.01, 21.34], [-3.29, -10.24, 22.2], [-3.29, -8.06, 22.28], [-3.3, -5.39, 24.28], [-3.3, -7.57, 24.39], [-8.22, -2.71, 25.24], [-8.22, -4.57, 25.46], [-8.21, -1.86, 26.89], [-1.66, -5.35, 27.05], [-3.34, -10.18, 28.07], [-3.22, -7.94, 28.07], [-2.45, 0.31, 43.32], [-4.92, -7.74, 43.05], [-3.27, 2.1, 41.16], [-5.74, -5.96, 40.67], [-3.27, 2.1, 38.41], [-4.09, -9.53, 37.91], [-7.38, -6.85, 36.11], [-4.91, -7.74, 35.61], [-2.48, 0.37, 33.24], [-4.89, -7.72, 33.01], [-6.12, -8.35, 30.89], [-5.97, -5.41, 29.96], [-4.09, -5.06, 43.32], [-3.27, -2.38, 43.05], [-4.91, -3.27, 41.16], [-4.09, -0.59, 40.67], [-4.91, -3.27, 38.41], [-2.44, -4.16, 37.91], [-5.73, -1.48, 36.11], [-3.27, -2.37, 35.61], [-4.04, -5.08, 33.26], [-3.26, -2.35, 32.84], [-4.93, -3.07, 31.04], [-3.83, -0.18, 30.06], [-5.74, -1.48, 43.32], [-4.92, 1.2, 43.05], [-6.56, 0.31, 41.16], [-5.74, 2.99, 40.67], [-6.55, 0.31, 38.41], [-4.09, -0.58, 37.91], [-7.38, 2.1, 36.11], [-4.91, 1.2, 35.61], [-5.7, -1.39, 33.33], [-4.96, 1.21, 32.86], [-6.56, 0.14, 29.66], [-5.54, 2.88, 30.82], [-7.38, 2.1, 43.32], [-6.56, 4.78, 43.05], [-1.63, -1.48, 41.16], [-4.09, -9.54, 40.67], [-1.62, -1.48, 38.41], [-5.73, 2.99, 37.91], [-2.44, 0.31, 36.11], [-6.55, 4.78, 35.61], [-7.41, 2.01, 33.31], [-6.59, 4.74, 32.86], [-1.6, -1.77, 30.89], [-3.89, -10.03, 30.05], [-7.38, -6.85, 43.32], [-6.56, -4.16, 43.05], [-8.2, -5.06, 41.16], [-7.38, -2.38, 40.67], [-8.2, -5.06, 38.41], [-5.73, -5.95, 37.91], [-9.02, -3.27, 36.11], [-6.55, -4.16, 35.61], [-7.33, -6.86, 33.36], [-6.52, -4.12, 32.88], [-8.19, -5.05, 31.3], [-7.56, -2.2, 30.83], [-9.02, -3.27, 43.32], [-8.2, -0.59, 43.05], [-3.27, -6.85, 41.16], [-2.45, -4.17, 40.67], [-3.27, -6.85, 38.41], [-7.38, -2.37, 37.91], [-4.09, -5.06, 36.11], [-8.2, -0.59, 35.61], [-9.05, -3.25, 33.36], [-8.15, -0.57, 32.89], [-3.72, -7.12, 30.8], [-2.68, -4.56, 30.11]], "largest_force_eV_per_A": 0.049}, "notes_on_the_results": {"warnings": ["The joined cell has rearranged, moving an atom of Ge in ScGe by 1.4 Å, and another search could end elsewhere."]}, "run_times": ["structure search with the learned potential PET-MAD and D3 (232 atoms): 529 s on 16 vCPUs (AMD EPYC).", "r²SCAN+rVV10 potentials and edges of a bulk crystal in our DFT code (8 atoms): 5 s on 16 vCPUs (AMD EPYC).", "HSE06 band edges of a bulk crystal in our DFT code (8 atoms): 9 s on 16 vCPUs (AMD EPYC).", "r²SCAN+rVV10 relaxation of a slab in our DFT code, 3 runs (72 to 232 atoms): 34 to 512 s each on 16 vCPUs (AMD EPYC, Intel Xeon).", "r²SCAN+rVV10 single point of a slab in our DFT code (232 atoms): 369 s on 60 vCPUs (AMD EPYC).", "r²SCAN+rVV10 single point of a slab in our DFT code, 2 runs (72 to 160 atoms): 45 to 198 s each on 16 vCPUs (Intel Xeon)."]}